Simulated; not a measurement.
{"formula": "GdY3O6", "space_group": "C2", "property": "refractive index and optical absorption", "method": {"name": "r²SCAN by independent particles, moved to HSE06's gap, without excitons, local fields, phonons or spin–orbit coupling", "program": "dft", "known_error": "We have no test on magnets, and in our tests on 54 other crystals with direct gaps over 1.2 eV, it missed the refractive index measured below the gap by 3% on average."}, "notes": ["In a magnet one shift for all transitions is crude, and those within an ion's own shell, which colour many such crystals, are missing. r²SCAN misplaces the f levels of Gd, so the transitions from or to them are unreliable.", "The remaining notes are on the crystal's structure and ground state.", "The gap in r²SCAN is typically 20 to 30% too narrow, by our tests.", "r²SCAN can choose the wrong magnetic order, or give one to a crystal that really has none."], "caution": "The crystal's structure or ground state is in some doubt; see the notes after the results.", "structure": {"cell": {"a": 15.073, "b": 10.658, "c": 10.653, "beta": 134.97}, "sites": [["Gd", "2a", 0, 0, 0], ["Gd", "2a", 0, 0.4985, 0], ["Gd", "4c", 0.0322, 0.7174, 0.7814], ["Y", "2b", 0, 0.4344, 0.5], ["Y", "2b", 0, 0.9358, 0.5], ["Y", "4c", 0.0329, 0.2174, 0.2837], ["Y", "4c", 0.2478, 0.2166, 0.7483], ["Y", "4c", 0.2498, 0.218, 0.2498], ["Y", "4c", 0.2496, 0.4673, 0.9665], ["Y", "4c", 0.2496, 0.9673, 0.5318], ["O", "4c", 0.1084, 0.0876, 0.5098], ["O", "4c", 0.1103, 0.3457, 0.2104], ["O", "4c", 0.1109, 0.5866, 0.707], ["O", "4c", 0.1127, 0.8467, 0.0149], ["O", "4c", 0.1189, 0.3163, 0.7594], ["O", "4c", 0.1211, 0.1202, 0.9787], ["O", "4c", 0.121, 0.8177, 0.4821], ["O", "4c", 0.1232, 0.6188, 0.264], ["O", "4c", 0.1518, 0.3579, 0.5221], ["O", "4c", 0.1528, 0.0782, 0.2837], ["O", "4c", 0.1523, 0.8598, 0.7815], ["O", "4c", 0.1534, 0.5764, 0.0231]], "relaxed_in": "r²SCAN", "starting_structure": "a guess, made by putting other elements into another crystal's structure, and relaxing or resizing it with learned potentials"}, "values": {"refractive_index_at_long_wavelengths": 1.9, "electronic_permittivity": 3.62, "refractive_index_at_589_nm": 1.93, "birefringence_at_long_wavelengths": 0.0, "birefringence_at_589_nm": 0.0, "abbe_number": 44, "onset_of_direct_absorption_at_1_per_μm_eV": 5.6, "onset_above_band_gap_eV": 0.13, "onset_of_direct_absorption_at_10_per_μm_eV": 6.33, "direct_absorption_at_589_nm_per_μm": 0, "efficiency_of_an_ideal_solar_cell_0.5_μm_thick_by_direct_absorption_percent": 0.0}, "ground_state": {"method": "r²SCAN", "program": "dft", "energy_above_hull_meV_per_atom": 1, "magnetic_order": "ferrimagnetic", "kind_of_order_is_decided_in_this_method": false}, "notes_on_the_results": {"notes": ["Every transition is moved up by 1.11 eV, which makes the least direct gap 5.52 eV, as in HSE06. The band gap in HSE06 is 5.48 eV, and without phonons nothing is absorbed between the two.", "The transition across r²SCAN's least direct gap, at Γ, is allowed: its Kane energy 2|p|²/m is 1.16 eV, as a mean over polarisations. That is summed over the 2 transitions within about 0.03 eV of the lowest. Another strong transition lies only 0.08 eV higher, and isn't counted.", "The polarisations' onsets lie close together: their spread, from where one reaches 1 per μm to where all do, is 0.02 eV.", "Up to 13 eV, the mean ε₂, smoothed, has a peak of 5.3 at 11.2 eV.", "The onsets share the error of HSE06's gap. In our tests on crystals other than halides to which it gave 4 to 6 eV, HSE06 missed 14 measured band gaps by 0.4 eV on average, nearly always too narrow, and 28 edges of absorption by as much, either way.", "The remaining notes are on the crystal's structure and ground state.", "The magnetic order is undecided, since the lowest states are too close to rank with confidence. Its opposed Gd moments are equal, as in an antiferromagnet, and it counts as ferrimagnetic only because no symmetry relates their sites."]}, "run_times": {"this_property": ["HSE06 single point with band energies (40 atoms, 2×2×2 k-mesh, bands at 2 k-points, spin-polarised): 3.1 min on 16 vCPUs (Intel Xeon).", "r²SCAN single point with independent-particle optics, 2 runs (40 atoms, 4×4×4 k-mesh, spin-polarised): 4.2 min (1 k-point for the optics, 179 empty bands) and 38 min (234 empty bands) on 16 vCPUs (AMD EPYC).", "Together these used 12 vCPU-hours."]}}